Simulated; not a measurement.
{"material": "C2/m CuAl(001) on P-3m1 CaMg₂As₂(0001)", "family": "metals on semiconductors and insulators", "design": {"substrate": "CaMg2As2", "film": "CuAl", "fit": 1}, "method": "One abrupt interface between two stoichiometric slabs in vacuum, at 0 K, with the film strained to the substrate. Indices are on the axes of each space group's standard setting. Each crystal was relaxed beforehand in r²SCAN+rVV10 in VASP. The learned potential PET-MAD ranked its faces and endings, and with D3 chose the arrangement, and but for magnetic metals and some other magnets set the film's thinning and inner displacements and each slab's far face, which DFT holds as they are. r²SCAN+rVV10 in our DFT code (PAW, 480 eV, dipole correction) relaxed up to 6 Å on each side of the interface, and the same atoms of each slab alone, for up to three pairs of endings. The values are those of the pair with the highest work of separation less the cost of its two cuts, which is the potential's less what the bare slabs gain in DFT. Band edges are those of the unstrained bulk crystals in HSE06, plus any spin–orbit shift from r²SCAN in VASP, lined up by the atoms' potentials in each slab's middle, and followed to the interface along any field there.", "check_against_measurements": {"summary": "The barriers were compared with published measurements on 249 pairs, whatever face was measured and with a pair's two barriers related by its measured gap, and were 0.45 eV off for electrons and 0.53 for holes (root mean square), with the largest misses on wide gaps. Their differences between two substrates under one metal beat predicting none, though for electrons only narrowly without the gaps of over 5 eV, but those between two metals on one substrate didn't: they were 0.44 eV off against 0.38, though 70% of those measured at 0.2 eV or more had the right sign. The works were compared with those of 62 pairs, mostly from liquid drops on ceramics or glass and then raised by 28% (the median by which the solid metals' calculated surface energies exceed their liquids' measured surface tensions), and were 0.76 J/m² too high on average, most of all on nitrides, SiC and diamond, and their differences were worse than predicting none (1.04 against 0.54 J/m²). The dipole is unchecked. Where two metals' barriers were calculated to differ by 0.65 eV or more, the measured difference was typically a third of that, so a ranking of metals is the calculation's, and may not hold in real contacts. The 25 electron barriers that were calculated at 0.6 eV or less, with 1.5 eV or more for holes, were 0.5 eV too low on average. About a fifth of the library was added after this comparison: most of its magnets, ordered alloys and semimetals, every crystal of over 24 atoms, and those with Pr, Nd or a noble gas. Eleven electron barriers with those metals, seven of them Cr's, were then 0.77 eV off, or 0.43 without Cr on BN, which was 2.2 eV too low. Three more were stopped unfinished.", "properties": {"electron barrier": {"bar": "missed, with an error in a change of substrate of 0.63 eV, against a bar of 0.40 and 1.31 for predicting no change", "least_change_taken_as_resolved": "0.65 eV"}, "hole barrier": {"bar": "missed, with an error in a change of substrate of 0.80 eV, against a bar of 0.40 and 1.71 for predicting no change", "least_change_taken_as_resolved": "0.8 eV"}}, "failed": {"a barrier's change between two metals on one substrate": "an error of 0.44 eV, against a bar of 0.40 and 0.38 for predicting no change", "work of separation": "an error in a change of 1.04 J/m², against a bar of 0.45 and 0.54 for predicting no change"}}, "known_limit": "Against measurements of liquid metals on crystals with a gap, this method's works of separation did worse than predicting no change. They are those of ideal, clean faces, and can be many times the measured ones, above all on diamond, SiC and nitrides.", "warnings": ["Nothing tests whether the two crystals would react, or whether this interface could be grown. Other faces, endings or oxygen contents can give very different values."], "caution": "Some of these results are doubtful; see the notes after them.", "substrate": {"formula": "CaMg2As2", "space_group": "P-3m1", "lattice_lengths_A": [4.335, 4.335, 7.099], "face": "(0001)", "cells_in_the_ending": 1, "outer_planes_before_relaxing": "Mg, As at 0.8 Å, Ca at 2.6 Å", "hse06_gap_eV": 1.84, "r2scan_rvv10_gap_without_spin_orbit_coupling_eV": 1.64, "spin_orbit_coupling_included": true, "bare_ionisation_energy_eV": 3.96, "bare_electron_affinity_eV": 2.11}, "film": {"formula": "CuAl", "space_group": "C2/m", "lattice_lengths_A": [11.932, 4.062, 6.834], "face": "(001)", "cells_in_the_ending": 1, "outer_planes_before_relaxing": "Cu₂, Al₂ at 1.4 Å, Al at 1.7 Å, Cu₂ at 3.0 Å", "note": "The lattice lengths are the unstrained crystal's, and the bare levels the strained film's.", "bare_work_function_eV": 4.47}, "fit": "5 cells of CuAl(001) on 7 of CaMg₂As₂(0001), with [1-50] along [5-4-10], in 113.9 Å² and 255 atoms; the film is strained by −2.2% and −3.9% in the plane and +2.8% along its normal", "values": {"electron_barrier_eV": 1.02, "hole_barrier_eV": 0.82, "work_of_separation_J_per_m2": 1.61, "shortest_distance_across_A": 2.43, "interface_dipole_eV": 1.33}, "standard_errors": {}, "definitions": {"electron_barrier_eV": "The substrate's conduction edge less the Fermi level.", "hole_barrier_eV": "The Fermi level less the substrate's valence edge.", "work_of_separation_J_per_m2": "The energy to part the interface into two relaxed slabs, with the film still strained.", "shortest_distance_across_A": "The shortest distance between an atom of the substrate and one of the film.", "interface_dipole_eV": "How far joining raises the film's levels against the substrate's, from where a common vacuum level puts them."}, "search": ["the learned potential PET-MAD, with D3's dispersion, relaxed 64 placings of 3 pairs of endings, and has a work of separation of 1.81 J/m² for this one", "CaMg₂As₂ ends, before relaxing and in one cell of its face, in Mg, As at 0.8 Å, Ca at 2.6 Å", "CuAl ends, before relaxing and in one cell of its face, in Cu₂, Al₂ at 1.4 Å, Al at 1.7 Å, Cu₂ at 3.0 Å"], "other_endings": ["in the same DFT with CuAl ending in Cu₂, CuAl₂ at 1.3 Å, Cu₂ at 2.7 Å, which ranks 0.17 J/m² behind: electron barrier 1.06 eV, hole barrier 0.78 eV, dipole +1.63 eV and work of separation 1.50 J/m² (its joined cell's furthest atom, of Mg, moved 0.44 Å)", "in the same DFT with CuAl ending in CuAl₂, Cu₂ at 1.3 Å, Al₂ at 2.7 Å, which ranks 0.53 J/m² behind: electron barrier 0.77 eV, hole barrier 1.07 eV, dipole +1.03 eV and work of separation 1.09 J/m² (its joined cell's furthest atom, of Al, moved 0.75 Å)"], "bonding": "shortest distance across 2.43 Å (Cu–As, the film's atom first); contacts within 1.17 times their covalent radii and 0.7 Å of both atoms' shortest: Cu–As 7.9 per nm² at 2.43–2.71 Å, Cu–Mg 18.4 per nm² at 2.47–3.18 Å, Al–Mg 1.8 per nm² at 2.93–2.98 Å", "structure": {"cell_A": [[-2.168, 11.264, 0.0], [-8.671, -7.509, 0.0], [0.0, 0.0, 50.4]], "symbols": "Mg As Ca As Mg Mg As Ca As Mg Mg As Ca As Mg Mg As Ca As Mg Mg As Ca As Mg Mg As Ca As Mg Mg As Ca As Mg Mg As Ca As Mg Mg As Ca As Mg Mg As Ca As Mg Mg As Ca As Mg Mg As Ca As Mg Mg As Ca As Mg Mg As Ca As Mg Mg As Ca As Mg Mg As Ca As Mg Mg As Ca As Mg Mg As Ca As Mg Mg As Ca As Mg Mg As Ca As Mg Mg As Ca As Mg Al Cu Al Cu Cu Al Al Al Cu Cu Al Cu Al Cu Cu Al Al Al Cu Cu Al Cu Al Cu Cu Al Al Al Cu Cu Al Cu Al Cu Cu Al Al Al Cu Cu Al Cu Al Cu Cu Al Al Al Cu Cu Al Cu Al Cu Cu Al Al Al Cu Cu Al Cu Al Cu Cu Al Al Al Cu Cu Al Cu Al Cu Cu Al Al Al Cu Cu Al Cu Al Cu Cu Al Al Al Cu Cu Al Cu Al Cu Cu Al Al Al Cu Cu Al Cu Al Cu Cu Al Al Al Cu Cu Al Cu Al Cu Cu Al Al Al Cu Cu Al Cu Al Cu Cu Al Al Al Cu Cu Al Cu Al Cu Cu Al Al Al Cu Cu Al Cu Al Cu Cu Al Al Al Cu Cu", "substrate_atoms": 105, "positions_from_the_learned_potential_A": [[-4.34, -2.5, 6.96], [-6.5, -1.25, 7.58], [-6.5, -3.75, 9.42], [-4.34, -2.5, 11.16], [-6.5, -1.25, 11.98], [-4.34, -2.5, 13.88], [-6.5, -1.25, 14.7], [-6.5, -3.75, 16.48], [-4.34, -2.5, 18.26], [-6.5, -1.25, 19.08], [-4.34, -2.5, 20.98], [-6.5, -1.24, 21.81], [-6.46, -3.69, 23.46], [-4.3, -2.59, 25.53], [-6.71, -2.89, 26.77], [-6.51, 1.26, 6.96], [-8.67, 2.51, 7.58], [-8.67, 0.0, 9.42], [-6.5, 1.25, 11.16], [-8.67, 2.5, 11.98], [-6.5, 1.25, 13.88], [-8.67, 2.5, 14.7], [-8.67, -0.0, 16.48], [-6.5, 1.25, 18.26], [-8.67, 2.5, 19.08], [-6.5, 1.25, 20.98], [-8.66, 2.5, 21.83], [-8.64, -0.02, 23.58], [-6.48, 1.11, 25.47], [-8.54, 2.67, 25.61], [-2.17, 1.26, 6.96], [-4.34, 2.51, 7.58], [-4.33, 0.0, 9.42], [-2.17, 1.25, 11.16], [-4.34, 2.5, 11.98], [-2.17, 1.25, 13.88], [-4.34, 2.5, 14.7], [-4.34, -0.0, 16.48], [-2.17, 1.25, 18.26], [-4.34, 2.5, 19.08], [-2.17, 1.25, 20.98], [-4.34, 2.48, 21.8], [-4.37, -0.09, 23.71], [-2.22, 1.21, 25.25], [-4.29, 2.41, 26.4], [-4.34, 5.01, 6.96], [-6.5, 6.26, 7.58], [-6.5, 3.76, 9.42], [-4.34, 5.01, 11.16], [-6.5, 6.26, 11.98], [-4.34, 5.01, 13.88], [-6.5, 6.26, 14.7], [-6.5, 3.75, 16.48], [-4.34, 5.01, 18.26], [-6.5, 6.26, 19.08], [-4.34, 5.01, 20.98], [-6.49, 6.27, 21.8], [-6.41, 3.77, 23.46], [-4.3, 4.94, 25.21], [-6.49, 5.68, 26.42], [-8.67, 5.01, 6.96], [-8.67, -5.0, 7.58], [-8.67, -7.5, 9.42], [-8.67, 5.01, 11.16], [-8.67, -5.01, 11.98], [-8.67, 5.01, 13.88], [-8.67, -5.01, 14.7], [0.0, 0.0, 16.48], [-8.67, 5.01, 18.26], [-8.67, -5.01, 19.08], [-8.67, 5.01, 20.98], [-8.67, -5.0, 21.79], [-0.07, -0.03, 23.49], [-8.69, 5.15, 25.09], [-8.77, -4.97, 25.69], [-8.67, -2.5, 6.96], [-2.17, 6.26, 7.58], [-2.16, 3.76, 9.42], [-8.67, -2.5, 11.16], [-2.17, 6.26, 11.98], [-8.67, -2.5, 13.88], [-2.17, 6.26, 14.7], [-2.17, 3.75, 16.48], [-8.67, -2.5, 18.26], [-2.17, 6.26, 19.08], [-8.67, -2.5, 20.98], [-2.17, 6.27, 21.82], [-2.22, 3.75, 23.5], [-8.77, -2.47, 25.27], [-2.15, 6.41, 26.18], [-2.17, 8.77, 6.96], [-2.17, -1.25, 7.58], [-4.33, 7.51, 9.42], [-2.17, 8.76, 11.16], [-2.17, -1.25, 11.98], [-2.17, 8.76, 13.88], [-2.17, -1.25, 14.7], [-4.34, 7.51, 16.48], [-2.17, 8.76, 18.26], [-2.17, -1.25, 19.08], [-2.17, 8.76, 20.98], [-2.19, -1.26, 21.82], [-4.34, 7.54, 23.66], [-2.11, 8.89, 25.43], [-1.97, -1.09, 26.56], [-3.03, 2.99, 43.44], [-5.39, 3.57, 43.43], [-2.1, 6.42, 43.35], [-3.8, 4.95, 42.2], [-1.35, 4.45, 42.16], [-5.45, 3.52, 40.85], [-2.69, 3.28, 40.61], [-2.54, 6.04, 40.38], [-4.05, 2.11, 39.1], [-4.17, 4.63, 39.07], [-8.9, -2.09, 37.78], [-2.59, 6.0, 37.76], [-2.34, 3.59, 37.75], [-4.02, 2.12, 36.45], [-4.15, 4.66, 36.38], [-2.61, 5.97, 35.1], [-5.5, 3.48, 34.88], [-2.76, 3.24, 34.66], [-1.22, 4.55, 33.37], [-10.02, -0.43, 33.31], [-3.02, 5.6, 32.01], [-2.78, 3.21, 31.99], [-5.15, 3.77, 31.98], [-1.2, 4.55, 30.62], [-9.99, -0.42, 30.7], [-2.8, 3.16, 29.25], [-2.61, 5.96, 29.05], [-5.5, 3.5, 29.0], [-4.06, 4.81, 27.6], [-1.39, 4.3, 27.53], [-8.66, 0.74, 43.44], [-2.36, 8.83, 43.43], [-7.73, 4.17, 43.35], [-9.43, 2.7, 42.2], [-6.98, 2.19, 42.16], [-2.41, 8.78, 40.85], [-8.32, 1.03, 40.61], [-8.17, 3.79, 40.38], [-9.69, -0.14, 39.1], [-9.81, 2.37, 39.07], [-5.86, 3.17, 37.78], [-8.22, 3.75, 37.76], [-7.98, 1.33, 37.75], [-9.66, -0.13, 36.45], [-9.79, 2.4, 36.38], [-8.25, 3.72, 35.1], [-2.47, 8.73, 34.88], [-8.39, 0.99, 34.66], [-6.86, 2.3, 33.37], [-6.98, 4.83, 33.31], [-8.65, 3.37, 31.98], [-8.42, 0.95, 32.0], [-2.09, 9.05, 32.02], [-6.85, 2.29, 30.64], [-6.97, 4.83, 30.67], [-8.51, 0.93, 29.29], [-8.27, 3.67, 29.0], [-2.55, 8.7, 29.13], [-9.88, 2.4, 27.7], [-7.01, 2.1, 27.65], [-5.63, 5.99, 43.44], [-5.82, -4.69, 43.43], [-2.53, -1.84, 43.35], [-4.23, -3.31, 42.2], [-3.95, 7.45, 42.16], [-5.88, -4.74, 40.85], [-5.29, 6.29, 40.61], [-2.97, -2.22, 40.38], [-6.65, 5.11, 39.1], [-4.61, -3.63, 39.07], [-2.83, 8.42, 37.78], [-3.02, -2.26, 37.76], [-4.94, 6.59, 37.75], [-6.63, 5.13, 36.45], [-4.58, -3.6, 36.38], [-3.05, -2.29, 35.1], [-5.94, -4.78, 34.88], [-5.36, 6.24, 34.66], [-3.82, 7.55, 33.37], [-1.78, -1.18, 33.31], [-3.49, -2.66, 32.06], [-5.4, 6.19, 32.03], [-5.6, -4.49, 31.97], [-3.81, 7.56, 30.78], [-1.76, -1.14, 30.77], [-5.41, 6.19, 29.39], [-3.07, -2.25, 29.2], [-5.93, -4.82, 28.97], [-4.43, -3.45, 27.77], [-4.14, 7.41, 27.69], [-0.43, -0.01, 43.44], [-2.79, 0.57, 43.43], [-8.17, -4.09, 43.35], [-1.2, 1.95, 42.2], [-7.42, -6.07, 42.16], [-2.85, 0.52, 40.85], [-0.09, 0.28, 40.61], [-8.61, -4.47, 40.38], [-1.45, -0.9, 39.1], [-1.57, 1.62, 39.07], [-6.3, -5.09, 37.78], [-8.66, -4.51, 37.76], [-8.41, -6.93, 37.75], [-1.42, -0.88, 36.45], [-1.55, 1.65, 36.38], [-8.68, -4.54, 35.1], [-2.9, 0.47, 34.88], [-0.15, 0.24, 34.66], [-7.29, -5.96, 33.37], [-7.42, -3.43, 33.31], [-9.08, -4.88, 31.97], [-0.17, 0.21, 32.01], [-2.52, 0.82, 32.02], [-7.29, -5.96, 30.63], [-7.41, -3.42, 30.64], [-0.27, 0.18, 29.28], [-8.64, -4.59, 28.91], [-3.0, 0.42, 29.0], [-1.54, 1.63, 27.61], [-7.41, -6.26, 27.47], [-6.06, -2.27, 43.44], [-8.43, -1.68, 43.43], [-5.13, 1.17, 43.35], [-6.83, -0.3, 42.2], [-4.38, -0.81, 42.16], [-8.48, -1.73, 40.85], [-5.72, -1.97, 40.61], [-5.57, 0.79, 40.38], [-7.09, -3.15, 39.1], [-7.21, -0.63, 39.07], [-3.26, 0.16, 37.78], [-5.62, 0.75, 37.76], [-5.38, -1.67, 37.75], [-7.06, -3.13, 36.45], [-7.18, -0.6, 36.38], [-5.65, 0.71, 35.1], [-8.54, -1.78, 34.88], [-5.79, -2.02, 34.66], [-4.26, -0.71, 33.37], [-4.38, 1.82, 33.31], [-6.08, 0.37, 32.02], [-5.84, -2.06, 32.02], [-8.19, -1.49, 31.97], [-4.23, -0.66, 30.8], [-4.34, 1.85, 30.68], [-5.81, -2.07, 29.43], [-5.66, 0.65, 29.1], [-8.52, -1.75, 28.98], [-7.17, -0.35, 27.5], [-4.6, -0.96, 27.49]], "relaxed_positions_A": [[-4.34, -2.5, 6.96], [-6.5, -1.25, 7.58], [-6.5, -3.75, 9.42], [-4.34, -2.5, 11.16], [-6.5, -1.25, 11.98], [-4.34, -2.5, 13.88], [-6.5, -1.25, 14.7], [-6.5, -3.75, 16.48], [-4.34, -2.5, 18.26], [-6.5, -1.25, 19.08], [-4.34, -2.5, 20.98], [-6.5, -1.24, 21.81], [-6.48, -3.68, 23.47], [-4.31, -2.6, 25.52], [-6.73, -2.82, 26.77], [-6.51, 1.26, 6.96], [-8.67, 2.51, 7.58], [-8.67, 0.0, 9.42], [-6.5, 1.25, 11.16], [-8.67, 2.5, 11.98], [-6.5, 1.25, 13.88], [-8.67, 2.5, 14.7], [-8.67, 0.0, 16.48], [-6.5, 1.25, 18.26], [-8.67, 2.5, 19.08], [-6.5, 1.25, 20.98], [-8.66, 2.5, 21.81], [-8.65, -0.02, 23.59], [-6.51, 1.11, 25.51], [-8.54, 2.69, 25.67], [-2.17, 1.26, 6.96], [-4.34, 2.51, 7.58], [-4.33, 0.0, 9.42], [-2.17, 1.25, 11.16], [-4.34, 2.5, 11.98], [-2.17, 1.25, 13.88], [-4.34, 2.5, 14.7], [-4.34, 0.0, 16.48], [-2.17, 1.25, 18.26], [-4.34, 2.5, 19.08], [-2.17, 1.25, 20.98], [-4.34, 2.48, 21.79], [-4.37, -0.08, 23.73], [-2.21, 1.21, 25.26], [-4.31, 2.42, 26.39], [-4.34, 5.01, 6.96], [-6.5, 6.26, 7.58], [-6.5, 3.76, 9.42], [-4.34, 5.01, 11.16], [-6.5, 6.26, 11.98], [-4.34, 5.01, 13.88], [-6.5, 6.26, 14.7], [-6.5, 3.75, 16.48], [-4.34, 5.01, 18.26], [-6.5, 6.26, 19.08], [-4.34, 5.01, 20.98], [-6.49, 6.27, 21.79], [-6.42, 3.78, 23.47], [-4.3, 4.94, 25.22], [-6.5, 5.77, 26.36], [-8.67, 5.01, 6.96], [-8.67, -5.0, 7.58], [-8.67, -7.5, 9.42], [-8.67, 5.01, 11.16], [-8.67, -5.01, 11.98], [-8.67, 5.01, 13.88], [-8.67, -5.01, 14.7], [0.0, 0.0, 16.48], [-8.67, 5.01, 18.26], [-8.67, -5.01, 19.08], [-8.67, 5.01, 20.98], [-8.68, -5.01, 21.77], [-0.07, -0.03, 23.49], [-8.7, 5.14, 25.07], [-8.76, -4.98, 25.7], [-8.67, -2.5, 6.96], [-2.17, 6.26, 7.58], [-2.16, 3.76, 9.42], [-8.67, -2.5, 11.16], [-2.17, 6.26, 11.98], [-8.67, -2.5, 13.88], [-2.17, 6.26, 14.7], [-2.17, 3.75, 16.48], [-8.67, -2.5, 18.26], [-2.17, 6.26, 19.08], [-8.67, -2.5, 20.98], [-2.17, 6.27, 21.81], [-2.23, 3.74, 23.49], [-8.79, -2.5, 25.22], [-2.14, 6.4, 26.19], [-2.17, 8.77, 6.96], [-2.17, -1.25, 7.58], [-4.33, 7.51, 9.42], [-2.17, 8.76, 11.16], [-2.17, -1.25, 11.98], [-2.17, 8.76, 13.88], [-2.17, -1.25, 14.7], [-4.34, 7.51, 16.48], [-2.17, 8.76, 18.26], [-2.17, -1.25, 19.08], [-2.17, 8.76, 20.98], [-2.19, -1.26, 21.81], [-4.33, 7.54, 23.66], [-2.1, 8.9, 25.48], [-2.03, -1.14, 26.53], [-3.02, 2.97, 43.54], [-5.38, 3.56, 43.54], [-2.09, 6.41, 43.46], [-3.79, 4.94, 42.31], [-1.34, 4.43, 42.27], [-5.44, 3.51, 40.96], [-2.68, 3.27, 40.71], [-2.53, 6.03, 40.48], [-4.04, 2.09, 39.2], [-4.17, 4.61, 39.18], [-8.89, -2.1, 37.88], [-2.58, 5.99, 37.87], [-2.33, 3.57, 37.85], [-4.01, 2.11, 36.56], [-4.14, 4.64, 36.49], [-2.6, 5.95, 35.21], [-5.5, 3.46, 34.98], [-2.75, 3.23, 34.76], [-1.21, 4.54, 33.48], [-10.01, -0.44, 33.41], [-3.0, 5.6, 32.11], [-2.77, 3.2, 32.07], [-5.16, 3.75, 32.06], [-1.21, 4.53, 30.71], [-9.99, -0.43, 30.77], [-2.78, 3.15, 29.25], [-2.58, 5.95, 29.11], [-5.48, 3.49, 29.04], [-4.02, 4.83, 27.63], [-1.32, 4.31, 27.54], [-8.65, 0.72, 43.54], [-2.35, 8.81, 43.54], [-7.73, 4.16, 43.46], [-9.42, 2.68, 42.31], [-6.97, 2.18, 42.27], [-2.4, 8.77, 40.96], [-8.31, 1.02, 40.71], [-8.16, 3.78, 40.48], [-9.68, -0.16, 39.2], [-9.8, 2.36, 39.18], [-5.85, 3.15, 37.88], [-8.21, 3.74, 37.87], [-7.97, 1.32, 37.85], [-9.65, -0.14, 36.56], [-9.78, 2.39, 36.49], [-8.24, 3.7, 35.21], [-2.46, 8.72, 34.98], [-8.38, 0.97, 34.76], [-6.85, 2.28, 33.48], [-6.98, 4.81, 33.41], [-8.62, 3.38, 32.06], [-8.41, 0.94, 32.08], [-2.1, 9.03, 32.11], [-6.84, 2.28, 30.71], [-6.95, 4.83, 30.73], [-8.5, 0.91, 29.35], [-8.25, 3.68, 29.05], [-2.55, 8.69, 29.15], [-9.84, 2.41, 27.75], [-7.01, 2.1, 27.7], [-5.62, 5.98, 43.54], [-5.81, -4.7, 43.54], [-2.52, -1.85, 43.46], [-4.22, -3.32, 42.31], [-3.94, 7.44, 42.27], [-5.87, -4.75, 40.96], [-5.28, 6.27, 40.71], [-2.96, -2.23, 40.48], [-6.64, 5.1, 39.2], [-4.6, -3.65, 39.18], [-2.82, 8.41, 37.88], [-3.01, -2.27, 37.87], [-4.94, 6.57, 37.85], [-6.62, 5.11, 36.56], [-4.57, -3.62, 36.49], [-3.04, -2.31, 35.21], [-5.93, -4.8, 34.98], [-5.35, 6.23, 34.76], [-3.81, 7.54, 33.48], [-1.77, -1.19, 33.41], [-3.46, -2.66, 32.15], [-5.39, 6.18, 32.11], [-5.61, -4.52, 32.05], [-3.81, 7.55, 30.86], [-1.74, -1.14, 30.82], [-5.42, 6.18, 29.42], [-3.05, -2.24, 29.23], [-5.94, -4.83, 29.01], [-4.42, -3.46, 27.82], [-4.13, 7.37, 27.76], [-0.42, -0.03, 43.54], [-2.78, 0.55, 43.54], [-8.16, -4.11, 43.46], [-1.19, 1.93, 42.31], [-7.41, -6.08, 42.27], [-2.84, 0.51, 40.96], [-0.08, 0.27, 40.71], [-8.6, -4.48, 40.48], [-1.44, -0.91, 39.2], [-1.56, 1.61, 39.18], [-6.29, -5.11, 37.88], [-8.65, -4.52, 37.87], [-8.4, -6.94, 37.85], [-1.41, -0.89, 36.56], [-1.54, 1.64, 36.49], [-8.67, -4.56, 35.21], [-2.89, 0.46, 34.98], [-0.14, 0.22, 34.76], [-7.28, -5.98, 33.48], [-7.41, -3.45, 33.41], [-9.06, -4.88, 32.06], [-0.16, 0.2, 32.07], [-2.53, 0.79, 32.12], [-7.29, -5.98, 30.7], [-7.39, -3.43, 30.71], [-0.25, 0.16, 29.29], [-8.62, -4.59, 28.98], [-2.98, 0.42, 29.02], [-1.51, 1.65, 27.63], [-7.38, -6.28, 27.48], [-6.05, -2.28, 43.54], [-8.42, -1.7, 43.54], [-5.12, 1.15, 43.46], [-6.82, -0.32, 42.31], [-4.37, -0.82, 42.27], [-8.47, -1.75, 40.96], [-5.71, -1.99, 40.71], [-5.56, 0.77, 40.48], [-7.08, -3.16, 39.2], [-7.2, -0.64, 39.18], [-3.25, 0.15, 37.88], [-5.61, 0.73, 37.87], [-5.37, -1.69, 37.85], [-7.05, -3.15, 36.56], [-7.18, -0.61, 36.49], [-5.64, 0.7, 35.21], [-8.53, -1.79, 34.98], [-5.78, -2.03, 34.76], [-4.25, -0.72, 33.48], [-4.37, 1.81, 33.41], [-6.05, 0.37, 32.1], [-5.82, -2.07, 32.11], [-8.2, -1.51, 32.06], [-4.22, -0.68, 30.86], [-4.31, 1.86, 30.74], [-5.82, -2.07, 29.45], [-5.62, 0.68, 29.15], [-8.51, -1.78, 29.04], [-7.12, -0.34, 27.61], [-4.59, -0.97, 27.55]], "largest_force_eV_per_A": 0.018}, "notes_on_the_results": {"warnings": ["The joined cell has rearranged, moving an atom of Mg in CaMg₂As₂ by 1.7 Å, and another search could end elsewhere."]}, "run_times": ["structure search with the learned potential PET-MAD and D3 (255 atoms): 751 s on 16 vCPUs (AMD EPYC).", "r²SCAN+rVV10 potentials and edges of a bulk crystal in our DFT code (5 atoms): 8 s on 16 vCPUs (AMD EPYC).", "HSE06 band edges of a bulk crystal in our DFT code (5 atoms): 8 s on 16 vCPUs (AMD EPYC).", "r²SCAN+rVV10 relaxation of a slab in our DFT code, 7 runs (105 to 255 atoms): 56 to 1,205 s each on 16 vCPUs (AMD EPYC, Intel Xeon).", "r²SCAN+rVV10 single point of a slab in our DFT code, 3 runs (255 atoms): 554 to 567 s each on 60 vCPUs (AMD EPYC).", "r²SCAN+rVV10 single point of a slab in our DFT code, 4 runs (105 to 150 atoms): 180 to 893 s each on 16 vCPUs (AMD EPYC, Intel Xeon)."]}